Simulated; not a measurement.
{"property": "segregation of a dopant, solute or vacancy to a planar fault", "host": "InN", "host_structure": "wurtzite", "fault": "inversion domain boundary of the type IDB* on (1 0 -1 0)", "guest": "Mn on a site of In, at a charge of −1", "series": ["Guests on sites of In at the inversion domain boundary of the type IDB* on (1 0 -1 0) in wurtzite InN"], "definition": "A segregation energy is that of the cell with the guest at a site, less that with it at the reference, 8.2 Å from the fault's middle. A negative one means that the fault binds the guest. The two elements change places across the boundary, and one side is shifted by c/2, so that as built no like atoms bond. The cell has a uniform background of opposite charge, and no free carriers. The record is for this charge alone, which needn't be the stable one.", "method": "r²SCAN, with plane waves and PAW, in a fixed periodic cell of 288 sites, in which the faults lie 18 Å apart and the guest 10.6 Å from its images. The learned potential PET-MAD, which knows no charge, relaxed 24 starts, with the guest or its neighbours pushed off each site. r²SCAN relaxed every atom, from each ideal site, shaken and without symmetry. The plane waves faded out smoothly about a cutoff of 510 eV, with Gaussian smearing of 0.01 eV, and energies are taken to zero width. The k-mesh was 2×2×1, shifted off Γ. The DFT code's search for lower electronic states ran on each final structure, and included magnetic ones. HSE06 and PBEsol repeated the main sites as single points on r²SCAN's structures, at 480 and 480 eV. The structures were scaled by 0.998 for PBEsol, which brings the pure host to that functional's own volume. There is no spin–orbit coupling, and no vibration or temperature. Neighbours are listed out to 2.64 Å, or to 1.22 times the nearest one's distance if that is more.", "known_errors": "No segregation energy has been checked against a measurement. Wider or longer cells moved ten guests' energies by 0.003 eV (3%) on average, and at most by 0.019. A search with about three times the starts, and harder shakes, changed one of 32 cases drawn at random by over 0.01 eV: an interstitial H, by 0.08. None of those guests had a lone pair.", "doubts": ["Some of these results are doubtful; see the notes after them."], "segregation_energy_on_the_site_nearest_the_fault's_middle_eV": {"r2SCAN": -0.063, "HSE06": -0.047, "PBEsol": -0.079}, "agreement": "The methods agree on the sign. They span 0.032, or 51% of their mean size.", "sites": [{"height_ang": -1.08, "segregation_energy_eV": {"r2SCAN": -0.063, "HSE06": -0.047, "PBEsol": -0.079}, "r2SCAN": {"without_the_guest": {"neighbours_ang": "2 N at 2.145, 1 N at 2.161, 1 N at 2.207", "bader_charge_e": 1.55}, "neighbours_ang": "3 N at 2.069, 1 N at 2.098", "move_off_the_site_ang": 0.05, "bader_charge_e": 1.39, "moment_muB": 4.16, "gap_on_a_mesh_that_misses_the_band_edges_eV": 0.08}}, {"height_ang": -2.07, "segregation_energy_eV": {"r2SCAN": 0.0, "HSE06": 0.105, "PBEsol": -0.082}, "r2SCAN": {"without_the_guest": {"neighbours_ang": "2 N at 2.141, 2 N at 2.167", "bader_charge_e": 1.56}, "neighbours_ang": "2 N at 2.041, 1 N at 2.059, 1 N at 2.081", "move_off_the_site_ang": 0.01, "bader_charge_e": 1.42, "moment_muB": 4.08, "gap_on_a_mesh_that_misses_the_band_edges_eV": 0.09}}, {"height_ang": -4.13, "segregation_energy_eV": {"r2SCAN": -0.016}, "r2SCAN": {"without_the_guest": {"neighbours_ang": "2 N at 2.159, 2 N at 2.167", "bader_charge_e": 1.55}, "neighbours_ang": "3 N at 2.081, 1 N at 2.093", "move_off_the_site_ang": 0.01, "bader_charge_e": 1.38, "moment_muB": 4.21, "gap_on_a_mesh_that_misses_the_band_edges_eV": 0.14}}, {"height_ang": -5.15, "segregation_energy_eV": {"r2SCAN": 0.008}, "r2SCAN": {"without_the_guest": {"neighbours_ang": "3 N at 2.161, 1 N at 2.171", "bader_charge_e": 1.55}, "neighbours_ang": "4 N at 2.080", "move_off_the_site_ang": 0.0, "bader_charge_e": 1.39, "moment_muB": 4.19, "gap_on_a_mesh_that_misses_the_band_edges_eV": 0.15}}, {"height_ang": -7.2, "segregation_energy_eV": {"r2SCAN": -0.003}, "r2SCAN": {"without_the_guest": {"neighbours_ang": "3 N at 2.162, 1 N at 2.170", "bader_charge_e": 1.55}, "neighbours_ang": "4 N at 2.083", "move_off_the_site_ang": 0.0, "bader_charge_e": 1.39, "moment_muB": 4.2, "gap_on_a_mesh_that_misses_the_band_edges_eV": 0.15}}, {"height_ang": -8.22, "role": "the reference", "stands_at_eV": 0.0, "r2SCAN": {"without_the_guest": {"neighbours_ang": "3 N at 2.161, 1 N at 2.171", "bader_charge_e": 1.55}, "neighbours_ang": "4 N at 2.082", "move_off_the_site_ang": 0.0, "bader_charge_e": 1.39, "moment_muB": 4.2, "gap_on_a_mesh_that_misses_the_band_edges_eV": 0.15}}], "clean_fault_r2SCAN": {"energy_mJ_per_m2": 209, "expansion_along_the_normal_ang": 0.058, "volume_for_each_site_ang3": 15.64}, "perfect_crystal_r2SCAN": {"space_group": "P6_3mc (186)", "unstrained_cell_to_which_the_indices_refer": {"a_ang": 3.548, "b_ang": 3.548, "c_ang": 5.722, "alpha": 90.0, "beta": 90.0, "gamma": 120.0}, "bulk_modulus_at_fixed_shape_and_sites_GPa": 140, "unstrained_gap_eV": 0.08}, "structures_r2SCAN": {"about": "The atoms are those nearest the guest, in Å from it, with z along the fault's normal.", "cell_ang": [[10.643, 0.0, 0.0], [0.0, 11.444, 0.0], [0.0, 0.0, 36.984]], "at_a_height_of_-1.08_ang": ["Mn 0.000 0.000 0.000", "N 0.000 0.056 2.067", "N -1.700 0.677 -0.968", "N 1.700 0.677 -0.968", "N 0.000 -2.098 -0.031", "In 0.000 -2.138 2.115", "In -1.761 -2.814 -0.993", "In 1.761 -2.814 -0.993", "In -1.753 2.833 -0.982", "In 1.753 2.833 -0.982", "In -1.759 0.018 -3.020", "In 1.759 0.018 -3.020", "In 3.516 0.047 -0.023", "In -3.516 0.047 -0.023", "N 0.000 3.592 -0.018", "In -1.753 0.695 3.103", "In 1.753 0.695 3.103"], "at_the_reference": ["Mn 0.000 0.000 0.000", "N 0.000 -2.081 0.001", "N 1.711 0.669 0.980", "N 0.000 0.671 -1.971", "N -1.711 0.669 0.980", "In 0.000 -2.825 -2.017", "In 1.751 -2.825 1.004", "In -1.751 -2.825 1.004", "In 1.758 2.830 1.007", "In -1.758 2.830 1.007", "In 0.000 2.832 -2.025", "In 1.750 0.010 -3.032", "In 1.760 0.010 3.028", "In -1.760 0.010 3.028", "In -1.751 0.010 -3.032", "In 3.518 0.013 0.006", "In -3.518 0.013 0.006", "N 0.000 3.581 0.000"]}, "notes_on_the_results": {"doubts": ["At some sites the cell has almost no gap, so a level is partly filled, and the guest needn't have the cell's charge."]}, "run_times": ["r²SCAN relaxation of the perfect crystal, in the DFT code (4 atoms): 14 s on 8 vCPUs (AMD EPYC).", "a search of a boundary's structures on the learned potential PET-MAD (48 atoms): 53 s on 16 vCPUs (AMD EPYC).", "r²SCAN relaxation of a fault, with single points of it and of the perfect crystal, in the DFT code (48 atoms): 321 s on 16 vCPUs (AMD EPYC).", "a search of a guest's sites and forms on the learned potential PET-MAD (288 atoms): 126 s on 16 vCPUs (Intel Xeon).", "r²SCAN runs of the wide cell without a guest, in the DFT code, 2 runs (288 atoms): 57 to 540 s each on 16 vCPUs (Intel Xeon).", "r²SCAN relaxation and single point of a guest at one site, in the DFT code, 6 runs (288 atoms): 1,506 to 6,387 s each on 16 vCPUs (AMD EPYC, Intel Xeon).", "HSE06 single points on r²SCAN's structures, in the DFT code (288 atoms): 219 s on one H100.", "PBEsol search for the perfect crystal's volume, in the DFT code (4 atoms): 5 s on 8 vCPUs (AMD EPYC).", "PBEsol single points on r²SCAN's structures, in the DFT code, 3 runs (288 atoms): 875 to 1,300 s each on 16 vCPUs (AMD EPYC 9755)."]}